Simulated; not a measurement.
{"material": "C2/c LuNbO₄(110) on Fm-3m SrSe(100)", "family": "junctions of semiconductors and insulators", "design": {"substrate": "SrSe", "film": "LuNbO4", "fit": 1}, "method": "One abrupt interface between two stoichiometric slabs in vacuum, at 0 K, with the film strained to the substrate. Indices are on the axes of each space group's standard setting. Each crystal was relaxed beforehand in r²SCAN+rVV10 in VASP. The learned potential PET-MAD ranked its faces and endings, and with D3 chose the arrangement, and but for magnetic metals and some other magnets set the film's thinning and inner displacements and each slab's far face, which DFT holds as they are. r²SCAN+rVV10 in our DFT code (PAW, 480 eV, dipole correction) relaxed up to 6 Å on each side of the interface, and the same atoms of each slab alone, for up to three pairs of endings. The values are those of the pair with the highest work of separation less the cost of its two cuts, which is the potential's less what the bare slabs gain in DFT. Band edges are those of the unstrained bulk crystals in HSE06, plus any spin–orbit shift from r²SCAN in VASP, lined up by the atoms' potentials in each slab's middle, and followed to the interface along any field there.", "check_against_measurements": {"summary": "The valence offsets were compared with published measurements on 103 pairs, whatever face was measured, and the conduction offsets on 40, many of them derived from measured gaps. They were 0.91 and 0.93 eV off (root mean square). Half of the valence offsets were within 0.38 eV, but 19 missed by over 1 eV, and the worst by 3.9 eV. Sorted afterwards, those with a face that is said to be made neutral by a partly filled plane, or with a warning of a field, did no better than predicting no change, and those with a gap of over 6 eV were about 1.2 eV off. The work and the dipole are unchecked. About a fifth of the library was added after this comparison: most of its magnets, ordered alloys and semimetals, every crystal of over 24 atoms, and those with Pr, Nd or a noble gas.", "properties": {"valence offset": {"bar": "missed, with a mean error in a change of 0.92 eV, against a bar of 0.35 and 1.76 for predicting no change", "least_change_taken_as_resolved": "0.95 eV"}, "conduction offset": {"bar": "missed, with a mean error in a change of 0.70 eV, against a bar of 0.35 and 1.42 for predicting no change", "least_change_taken_as_resolved": "0.95 eV"}}}, "known_limit": "Where our DFT code holds a lanthanide's 4f shell in the core, it uses pslibrary's PAW files with an added f projector. That projector was set by agreement with VASP, so a repeat in VASP isn't wholly independent. Our DFT code often warns that a k-mesh, which is shifted off Γ, lacks the crystal's symmetry. For 107 bulk crystals with that warning, the HSE06 gaps were within 0.1 eV of VASP's. Its effect on the slabs is untested.", "warnings": ["The 4f electrons of Lu are held in the core, as for a trivalent atom, by pslibrary's PAW files with an added f projector that was set by agreement with VASP.", "Nothing tests how far the two crystals would react in time, or whether this interface could be grown. Other faces, endings or oxygen contents can give very different values."], "substrate": {"formula": "SrSe", "space_group": "Fm-3m", "lattice_lengths_A": [6.251, 6.251, 6.251], "face": "(100)", "cells_in_the_ending": 1, "outer_planes_before_relaxing": "SrSe, SrSe at 3.1 Å", "on_the_relaxed_bare_face": "each element's outermost atom lies at a depth of 0.0 Å for Se and 0.1 Å for Sr", "hse06_gap_eV": 2.94, "r2scan_rvv10_gap_without_spin_orbit_coupling_eV": 2.6, "spin_orbit_coupling_included": true, "bare_ionisation_energy_eV": 4.92, "bare_electron_affinity_eV": 1.98}, "film": {"formula": "LuNbO4", "space_group": "C2/c", "lattice_lengths_A": [6.954, 10.71, 5.019], "face": "(110)", "cells_in_the_ending": 1, "outer_planes_before_relaxing": "LuO, O₂ at 0.6 Å, Nb at 1.3 Å, O at 1.6 Å", "on_the_relaxed_bare_face": "each element's outermost atom lies at a depth of 0.0 Å for O, 0.5 Å for Lu and 1.2 Å for Nb", "note": "The lattice lengths are the unstrained crystal's, and the bare levels the strained film's.", "hse06_gap_eV": 5.2, "r2scan_rvv10_gap_without_spin_orbit_coupling_eV": 4.1, "spin_orbit_coupling_included": true, "bare_ionisation_energy_eV": 6.51, "bare_electron_affinity_eV": 1.3}, "fit": "2 cells of LuNbO₄(110) on 3 of SrSe(100), with [1-10] along [001], in 58.6 Å² and 132 atoms; the film is strained by +2.0% and −3.6% in the plane and +0.9% along its normal", "values": {"valence_offset_eV": -2.13, "conduction_offset_eV": 0.13, "work_of_separation_J_per_m2": 0.96, "shortest_distance_across_A": 2.47, "interface_dipole_eV": -0.54, "alignment": "between types I and II, as the two conduction edges are nearly level"}, "standard_errors": {}, "definitions": {"valence_offset_eV": "The film's valence edge less the substrate's.", "conduction_offset_eV": "The film's conduction edge less the substrate's.", "work_of_separation_J_per_m2": "The energy to part the interface into two relaxed slabs, with the film still strained.", "shortest_distance_across_A": "The shortest distance between an atom of the substrate and one of the film.", "interface_dipole_eV": "How far joining raises the film's levels against the substrate's, from where a common vacuum level puts them."}, "search": ["the learned potential PET-MAD, with D3's dispersion, relaxed 32 placings, and has a work of separation of 1.00 J/m² for this one", "SrSe ends, before relaxing and in one cell of its face, in SrSe, SrSe at 3.1 Å", "LuNbO₄ ends, before relaxing and in one cell of its face, in LuO, O₂ at 0.6 Å, Nb at 1.3 Å, O at 1.6 Å"], "other_endings": [], "bonding": "shortest distance across 2.47 Å (O–Sr, the film's atom first); contacts within 1.17 times their covalent radii and 0.7 Å of both atoms' shortest: O–Sr 5.1 per nm² at 2.47–2.63 Å, Lu–Se 3.4 per nm² at 2.89 Å", "structure": {"cell_A": [[4.42, 4.42, 0.0], [-8.84, 4.42, 0.0], [0.0, 0.0, 50.4]], "symbols": "Sr Se Sr Se Sr Se Sr Se Sr Se Sr Se Sr Se Sr Se Sr Se Sr Se Sr Se Sr Se Sr Se Sr Se Sr Se Sr Se Sr Se Sr Se O Lu O O Nb O O Nb O O Lu O O Lu O O Nb O O Nb O O Lu O O Lu O O Nb O O Nb O O Lu O O Lu O O Nb O O Nb O O Lu O O Lu O O Nb O O Nb O O Lu O O Lu O O Nb O O Nb O O Lu O O Lu O O Nb O O Nb O O Lu O O Lu O O Nb O O Nb O O Lu O", "substrate_atoms": 36, "positions_from_the_learned_potential_A": [[-2.21, 6.63, 7.19], [-4.42, 4.42, 7.1], [-4.42, 4.43, 10.22], [-2.21, 6.63, 10.25], [-2.21, 6.63, 13.36], [-4.42, 4.42, 13.36], [-4.42, 4.42, 16.48], [-2.21, 6.63, 16.48], [-2.16, 6.67, 19.61], [-4.35, 4.44, 19.57], [-4.32, 4.64, 22.66], [-2.11, 6.84, 22.74], [2.21, 2.21, 7.19], [0.0, 0.0, 7.1], [-8.84, 4.43, 10.22], [2.21, 2.21, 10.25], [-6.63, 6.63, 13.36], [-0.0, 0.0, 13.36], [-0.0, 0.0, 16.48], [2.21, 2.21, 16.48], [2.16, 2.2, 19.58], [4.39, 4.39, 19.54], [-4.5, 8.72, 22.62], [2.09, 2.1, 22.54], [-2.21, 2.21, 7.19], [0.0, 4.42, 7.1], [0.0, 4.43, 10.22], [-2.21, 2.21, 10.25], [-2.21, 2.21, 13.36], [0.0, 4.42, 13.36], [0.0, 4.42, 16.48], [-2.21, 2.21, 16.48], [-2.22, 2.18, 19.66], [-0.04, 4.42, 19.68], [-0.04, 4.31, 23.01], [-2.25, 2.1, 22.91], [-5.5, 4.27, 43.3], [-0.51, 6.6, 42.75], [-2.08, 5.08, 42.68], [-4.09, 6.77, 42.31], [-1.48, 3.37, 42.06], [-3.22, 2.76, 41.61], [-1.38, 7.1, 40.97], [-3.07, 6.3, 40.76], [-4.92, 5.19, 40.41], [-2.47, 4.71, 39.89], [-4.1, 3.2, 39.55], [-3.76, 7.49, 39.53], [-1.29, 6.68, 38.31], [-0.97, 4.38, 38.29], [-2.65, 2.86, 37.89], [-4.6, 4.53, 37.59], [-6.54, 3.39, 37.11], [-3.75, 7.05, 36.77], [-1.91, 4.95, 36.37], [-3.54, 4.17, 36.02], [-5.47, 3.03, 35.55], [-3.0, 2.49, 35.25], [-0.29, 5.41, 34.85], [-4.31, 5.31, 34.78], [-1.94, 4.47, 33.68], [-5.95, 4.37, 33.61], [-3.23, 7.29, 33.21], [-0.76, 6.75, 32.91], [-2.7, 5.61, 32.43], [-4.34, 4.85, 32.09], [-2.5, 2.75, 31.69], [0.29, 6.39, 31.34], [-1.64, 5.25, 30.86], [-3.58, 6.93, 30.55], [-5.28, 5.41, 30.21], [-4.9, 3.09, 30.05], [-6.9, 4.53, 28.9], [-2.21, 6.62, 28.84], [-3.86, 5.12, 28.57], [-1.39, 4.63, 28.23], [-3.32, 3.45, 27.91], [-5.0, 2.81, 27.35], [-3.2, 6.91, 26.65], [-4.96, 6.54, 26.06], [-2.34, 3.25, 26.31], [-4.52, 4.95, 25.07], [-5.93, 3.21, 25.49], [-0.73, 5.46, 25.21], [-1.08, 2.06, 43.3], [3.91, 4.39, 42.75], [2.34, 2.87, 42.68], [0.33, 4.56, 42.31], [-5.9, 5.58, 42.06], [-7.64, 4.97, 41.61], [3.04, 4.89, 40.97], [1.36, 4.09, 40.76], [-0.5, 2.98, 40.41], [1.95, 2.5, 39.89], [0.32, 0.99, 39.55], [0.66, 5.28, 39.53], [3.13, 4.47, 38.31], [-5.39, 6.59, 38.29], [-7.07, 5.07, 37.89], [-0.18, 2.32, 37.59], [-2.12, 1.18, 37.11], [0.67, 4.84, 36.77], [2.51, 2.74, 36.37], [0.88, 1.96, 36.02], [-1.05, 0.82, 35.55], [-7.42, 4.7, 35.25], [-4.71, 7.62, 34.85], [0.11, 3.1, 34.78], [-6.36, 6.68, 33.68], [-1.53, 2.16, 33.61], [1.19, 5.08, 33.21], [3.66, 4.54, 32.91], [1.72, 3.4, 32.43], [0.08, 2.64, 32.09], [-6.92, 4.96, 31.69], [-4.13, 8.6, 31.34], [2.78, 3.04, 30.86], [0.87, 4.72, 30.59], [-0.84, 3.23, 30.19], [-0.47, 0.9, 30.1], [-2.48, 2.26, 29.03], [2.32, 4.4, 28.88], [0.6, 2.95, 28.5], [-5.82, 6.89, 27.79], [1.2, 1.3, 27.7], [-0.5, 0.62, 27.39], [1.33, 5.0, 26.95], [-0.38, 4.3, 26.59], [-6.72, 5.24, 26.11], [0.12, 2.73, 25.69], [-1.54, 1.3, 25.64], [3.61, 3.63, 25.0]], "relaxed_positions_A": [[-2.21, 6.63, 7.19], [-4.42, 4.42, 7.1], [-4.42, 4.43, 10.22], [-2.21, 6.63, 10.25], [-2.21, 6.63, 13.36], [-4.42, 4.42, 13.36], [-4.42, 4.42, 16.48], [-2.21, 6.63, 16.48], [-2.16, 6.68, 19.59], [-4.35, 4.45, 19.6], [-4.28, 4.65, 22.68], [-2.09, 6.86, 22.76], [2.21, 2.21, 7.19], [0.0, 0.0, 7.1], [-8.84, 4.43, 10.22], [2.21, 2.21, 10.25], [-6.63, 6.63, 13.36], [0.0, 0.0, 13.36], [0.0, 0.0, 16.48], [2.21, 2.21, 16.48], [2.16, 2.2, 19.57], [4.38, 4.39, 19.55], [-4.5, 8.72, 22.61], [2.1, 2.11, 22.55], [-2.21, 2.21, 7.19], [0.0, 4.42, 7.1], [0.0, 4.43, 10.22], [-2.21, 2.21, 10.25], [-2.21, 2.21, 13.36], [0.0, 4.42, 13.36], [0.0, 4.42, 16.48], [-2.21, 2.21, 16.48], [-2.22, 2.18, 19.65], [-0.05, 4.43, 19.7], [-0.05, 4.33, 22.97], [-2.23, 2.09, 22.95], [-5.49, 4.28, 43.23], [-0.5, 6.6, 42.68], [-2.07, 5.08, 42.61], [-4.08, 6.78, 42.24], [-1.47, 3.37, 41.99], [-3.21, 2.76, 41.54], [-1.37, 7.1, 40.9], [-3.06, 6.3, 40.69], [-4.91, 5.2, 40.35], [-2.46, 4.72, 39.82], [-4.09, 3.2, 39.48], [-3.75, 7.5, 39.46], [-1.28, 6.68, 38.24], [-0.96, 4.38, 38.22], [-2.64, 2.87, 37.82], [-4.59, 4.54, 37.52], [-6.53, 3.4, 37.04], [-3.74, 7.05, 36.7], [-1.9, 4.95, 36.3], [-3.53, 4.18, 35.95], [-5.46, 3.04, 35.48], [-2.99, 2.49, 35.18], [-0.28, 5.42, 34.78], [-4.3, 5.32, 34.71], [-1.93, 4.48, 33.61], [-5.94, 4.38, 33.54], [-3.22, 7.3, 33.14], [-0.75, 6.76, 32.84], [-2.69, 5.62, 32.36], [-4.33, 4.85, 32.02], [-2.49, 2.76, 31.62], [0.3, 6.4, 31.27], [-1.63, 5.26, 30.79], [-3.59, 6.93, 30.49], [-5.29, 5.42, 30.13], [-4.91, 3.1, 29.99], [-6.91, 4.51, 28.89], [-2.2, 6.62, 28.8], [-3.84, 5.11, 28.54], [-1.37, 4.63, 28.23], [-3.32, 3.43, 27.87], [-5.0, 2.8, 27.32], [-3.17, 6.93, 26.67], [-4.94, 6.53, 26.09], [-2.32, 3.24, 26.29], [-4.51, 4.92, 25.12], [-5.94, 3.21, 25.49], [-0.74, 5.46, 25.22], [-1.07, 2.07, 43.23], [3.92, 4.39, 42.68], [2.35, 2.87, 42.61], [0.34, 4.57, 42.24], [-5.89, 5.58, 41.99], [-7.63, 4.97, 41.54], [3.05, 4.89, 40.9], [1.36, 4.09, 40.69], [-0.49, 2.99, 40.35], [1.96, 2.51, 39.82], [0.33, 0.99, 39.48], [0.67, 5.29, 39.46], [3.14, 4.47, 38.24], [-5.38, 6.59, 38.22], [-7.06, 5.08, 37.82], [-0.17, 2.33, 37.52], [-2.11, 1.19, 37.04], [0.68, 4.84, 36.7], [2.52, 2.74, 36.3], [0.89, 1.97, 35.95], [-1.04, 0.83, 35.48], [-7.41, 4.7, 35.18], [-4.7, 7.63, 34.78], [0.12, 3.11, 34.71], [-6.35, 6.69, 33.61], [-1.52, 2.17, 33.54], [1.2, 5.09, 33.14], [3.67, 4.55, 32.84], [1.73, 3.41, 32.36], [0.09, 2.64, 32.02], [-6.91, 4.97, 31.62], [-4.12, 8.61, 31.27], [2.79, 3.05, 30.79], [0.86, 4.72, 30.53], [-0.84, 3.24, 30.12], [-0.48, 0.91, 30.06], [-2.48, 2.25, 29.01], [2.32, 4.39, 28.84], [0.62, 2.95, 28.5], [-5.8, 6.87, 27.84], [1.18, 1.29, 27.68], [-0.51, 0.6, 27.39], [1.35, 5.0, 26.92], [-0.38, 4.3, 26.59], [-6.72, 5.23, 26.11], [0.13, 2.68, 25.77], [-1.52, 1.29, 25.64], [3.61, 3.61, 25.04]], "largest_force_eV_per_A": 0.041}, "run_times": ["structure search with the learned potential PET-MAD and D3 (132 atoms): 364 s on 16 vCPUs (AMD EPYC).", "r²SCAN+rVV10 potentials and edges of a bulk crystal in our DFT code (2 atoms): 7 s on 16 vCPUs (Intel Xeon).", "HSE06 band edges of a bulk crystal in our DFT code (2 atoms): 6 s on 16 vCPUs (AMD EPYC).", "r²SCAN+rVV10 potentials and edges of a bulk crystal in our DFT code (12 atoms): 8 s on 16 vCPUs (AMD EPYC).", "HSE06 band edges of a bulk crystal in our DFT code (12 atoms): 42 s on 16 vCPUs (AMD EPYC).", "r²SCAN+rVV10 relaxation of a slab in our DFT code, 3 runs (96 to 132 atoms): 423 to 4,719 s each on 16 vCPUs (AMD EPYC, Intel Xeon).", "r²SCAN+rVV10 single point of a slab in our DFT code, 2 runs (96 to 132 atoms): 81 to 370 s each on 16 vCPUs (AMD EPYC).", "r²SCAN+rVV10 relaxation of a slab in our DFT code (36 atoms): 21 s on 16 vCPUs (AMD EPYC).", "r²SCAN+rVV10 single point of a slab in our DFT code (36 atoms): 24 s on 16 vCPUs (AMD EPYC)."]}